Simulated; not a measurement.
{"series": "Wet etching by F⁻, with 3 further water molecules: SiH₂ in a ring of SiH₂", "what_changes": "the ring's size", "about": "These values are gathered from the members' own records, and the series may have further members that aren't given here. A pair of members is compared in the methods that have both. The methods disagree on it if two put it in opposite orders, each by more than any stated margin, and it's otherwise too close to tell if one is within that margin. Signs are counted likewise. A percentage is null where the mean size is within the margin. Agreement between methods doesn't show that they're right.", "quantities": [{"quantity": "the free-energy barrier at 25 °C, in kJ/mol, as the largest rise from the separate reactants, their complex or an intermediate", "methods_and_checks": ["Each cluster is a free molecule, whose name gives the bond that breaks after a dash, or as atoms 1 and 2 of its SMILES, and one step's rate isn't a film's etch rate. The functionals' values are def2-TZVPD single points by PySCF 2.15.1, in SMD water unless another continuum is named, on B3LYP-D4's structures, which a learned potential proposed, and with B3LYP-D4's vibrations. Any CCSD(T) is Psi4 1.11's DLPNO, with MP2's correction to the basis limit and ωB97M-V's solvation. The separate reactants are the cluster alone, and the etchant with its waters, each at 1 mol/L but for water, which is pure. Every method's barrier is along the path whose top is the lowest found by ωB97M-V, though it may start from a minimum beside that path, and every method's highest free energy is on that same path, which needn't be the lowest by the other methods. These calculations missed their check against measurements. ωB97M-V's barriers are 13 kJ/mol (17%) off on average for molecules in water, and order 49 of 53 clearly different pairs rightly, but its differences are about as far off as the measured ones are large. Against films' etch rates it's 27 kJ/mol (30%) off for Si, Ge and their compounds, and 44 (54%) too low for metals' oxides. It orders only 24 of 35 clear pairs of films rightly, and wrongly makes nitride faster than silica in dilute HF, and Ge slower than Si in H₂O₂."], "members": [{"member": "SiH₂–SiH₂ in the ring SiH₂(SiH₂)₃", "note": "Associative.", "ωB97M-V": 49.8, "PBE0-D3(BJ)": 54.5, "r²SCAN-D4": 48.0, "LC-ωPBE-D3(BJ)": 62.7, "CCSD(T)": 60.3, "ωB97M-V in C-PCM": 46.6}, {"member": "SiH₂–SiH₂ in the ring SiH₂(SiH₂)₄", "note": "Associative.", "ωB97M-V": 80.6, "PBE0-D3(BJ)": 88.3, "r²SCAN-D4": 77.4, "LC-ωPBE-D3(BJ)": 99.0, "CCSD(T)": 95.4, "ωB97M-V in C-PCM": 76.7}, {"member": "SiH₂–SiH₂ in the ring SiH₂(SiH₂)₅", "note": "Associative.", "ωB97M-V": 92.4, "PBE0-D3(BJ)": 101.2, "r²SCAN-D4": 96.4, "LC-ωPBE-D3(BJ)": 116.0, "ωB97M-V in C-PCM": 85.1}], "agreement": {"margin": 4.0, "all methods": {"on_each_member's_sign": {"agree": 3, "disagree": 0}, "on_each_pair's_order": {"agree": 3, "disagree": 0}}, "PBE0-D3(BJ) against ωB97M-V": {"on_each_member's_sign": {"agree": 3, "disagree": 0}, "on_each_pair's_order": {"agree": 3, "disagree": 0}, "mean_difference": 7.07, "mean_absolute_difference_as_percent_of_the_mean_size": 9.5, "mean_absolute_difference_in_changes_between_members_as_percent_of_their_mean_size": 9.6}, "r²SCAN-D4 against ωB97M-V": {"on_each_member's_sign": {"agree": 3, "disagree": 0}, "on_each_pair's_order": {"agree": 3, "disagree": 0}, "mean_difference": -0.333, "mean_absolute_difference_as_percent_of_the_mean_size": 4.0, "mean_absolute_difference_in_changes_between_members_as_percent_of_their_mean_size": 16.9}, "LC-ωPBE-D3(BJ) against ωB97M-V": {"on_each_member's_sign": {"agree": 3, "disagree": 0}, "on_each_pair's_order": {"agree": 3, "disagree": 0}, "mean_difference": 18.3, "mean_absolute_difference_as_percent_of_the_mean_size": 24.6, "mean_absolute_difference_in_changes_between_members_as_percent_of_their_mean_size": 25.1}, "ωB97M-V in C-PCM against ωB97M-V": {"on_each_member's_sign": {"agree": 3, "disagree": 0}, "on_each_pair's_order": {"agree": 3, "disagree": 0}, "mean_difference": -4.8, "mean_absolute_difference_as_percent_of_the_mean_size": 6.5, "mean_absolute_difference_in_changes_between_members_as_percent_of_their_mean_size": 9.6}, "CCSD(T) against ωB97M-V": {"on_each_member's_sign": {"agree": 2, "disagree": 0}, "on_each_pair's_order": {"agree": 1, "disagree": 0}, "mean_difference": 12.7, "mean_absolute_difference_as_percent_of_the_mean_size": 19.4, "mean_absolute_difference_in_changes_between_members_as_percent_of_their_mean_size": 14.0}}}, {"quantity": "the path's highest free energy above the separate reactants at 25 °C, in kJ/mol", "methods_and_checks": ["Each cluster is a free molecule, whose name gives the bond that breaks after a dash, or as atoms 1 and 2 of its SMILES, and one step's rate isn't a film's etch rate. The functionals' values are def2-TZVPD single points by PySCF 2.15.1, in SMD water unless another continuum is named, on B3LYP-D4's structures, which a learned potential proposed, and with B3LYP-D4's vibrations. Any CCSD(T) is Psi4 1.11's DLPNO, with MP2's correction to the basis limit and ωB97M-V's solvation. The separate reactants are the cluster alone, and the etchant with its waters, each at 1 mol/L but for water, which is pure. Every method's barrier is along the path whose top is the lowest found by ωB97M-V, though it may start from a minimum beside that path, and every method's highest free energy is on that same path, which needn't be the lowest by the other methods. These calculations missed their check against measurements. ωB97M-V's barriers are 13 kJ/mol (17%) off on average for molecules in water, and order 49 of 53 clearly different pairs rightly, but its differences are about as far off as the measured ones are large. Against films' etch rates it's 27 kJ/mol (30%) off for Si, Ge and their compounds, and 44 (54%) too low for metals' oxides. It orders only 24 of 35 clear pairs of films rightly, and wrongly makes nitride faster than silica in dilute HF, and Ge slower than Si in H₂O₂."], "members": [{"member": "SiH₂–SiH₂ in the ring SiH₂(SiH₂)₃", "ωB97M-V": 49.8, "PBE0-D3(BJ)": 54.5, "r²SCAN-D4": 48.0, "LC-ωPBE-D3(BJ)": 62.7, "CCSD(T)": 60.3, "ωB97M-V in C-PCM": 46.6}, {"member": "SiH₂–SiH₂ in the ring SiH₂(SiH₂)₄", "ωB97M-V": 80.6, "PBE0-D3(BJ)": 88.3, "r²SCAN-D4": 77.4, "LC-ωPBE-D3(BJ)": 99.0, "CCSD(T)": 95.4, "ωB97M-V in C-PCM": 76.7}, {"member": "SiH₂–SiH₂ in the ring SiH₂(SiH₂)₅", "ωB97M-V": 92.4, "PBE0-D3(BJ)": 101.2, "r²SCAN-D4": 96.4, "LC-ωPBE-D3(BJ)": 116.0, "ωB97M-V in C-PCM": 85.1}], "agreement": {"margin": 4.0, "all methods": {"on_each_member's_sign": {"agree": 3, "disagree": 0}, "on_each_pair's_order": {"agree": 3, "disagree": 0}}, "PBE0-D3(BJ) against ωB97M-V": {"on_each_member's_sign": {"agree": 3, "disagree": 0}, "on_each_pair's_order": {"agree": 3, "disagree": 0}, "mean_difference": 7.07, "mean_absolute_difference_as_percent_of_the_mean_size": 9.5, "mean_absolute_difference_in_changes_between_members_as_percent_of_their_mean_size": 9.6}, "r²SCAN-D4 against ωB97M-V": {"on_each_member's_sign": {"agree": 3, "disagree": 0}, "on_each_pair's_order": {"agree": 3, "disagree": 0}, "mean_difference": -0.333, "mean_absolute_difference_as_percent_of_the_mean_size": 4.0, "mean_absolute_difference_in_changes_between_members_as_percent_of_their_mean_size": 16.9}, "LC-ωPBE-D3(BJ) against ωB97M-V": {"on_each_member's_sign": {"agree": 3, "disagree": 0}, "on_each_pair's_order": {"agree": 3, "disagree": 0}, "mean_difference": 18.3, "mean_absolute_difference_as_percent_of_the_mean_size": 24.6, "mean_absolute_difference_in_changes_between_members_as_percent_of_their_mean_size": 25.1}, "ωB97M-V in C-PCM against ωB97M-V": {"on_each_member's_sign": {"agree": 3, "disagree": 0}, "on_each_pair's_order": {"agree": 3, "disagree": 0}, "mean_difference": -4.8, "mean_absolute_difference_as_percent_of_the_mean_size": 6.5, "mean_absolute_difference_in_changes_between_members_as_percent_of_their_mean_size": 9.6}, "CCSD(T) against ωB97M-V": {"on_each_member's_sign": {"agree": 2, "disagree": 0}, "on_each_pair's_order": {"agree": 1, "disagree": 0}, "mean_difference": 12.7, "mean_absolute_difference_as_percent_of_the_mean_size": 19.4, "mean_absolute_difference_in_changes_between_members_as_percent_of_their_mean_size": 14.0}}}]}